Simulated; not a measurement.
{"reaction": "TiF4 + SiH2Cl2 → Ti(SiHCl2)F3 + HF", "what": "Silylation in the gas: the SiHCl2 of SiH2Cl2 takes the place of F on Ti, and that leaves with its H.", "about": "One reaction of two uncharged molecules in the gas. The first is a precursor for atomic layer or chemical vapour deposition, a fragment of one or the product of its earlier exchanges, and the other a co-reactant, etchant, by-product or radical that it may meet. Such reactions run where doses overlap, and are only analogues of those on a surface. The reaction was listed by rule, so the same pair may react faster in another way, and its molecules may never have been made. Each is taken as a monomer, though some, such as BH3 and many of Al's, dimerise. Formulas show which atoms are joined, and no multiple bonds.", "method": {"program": "PySCF 2.15.1, in Gaussian basis sets with density fitting. Elements beyond Kr have scalar-relativistic core potentials, and lighter ones no relativity.", "search": "The learned potential OrbMol-v2 searched each molecule's shapes, conformers and spins. It sought the path from random guesses with the bonds half made, and by drawing the free molecules together, and followed each saddle down on both sides. Isomers of one complex are taken to interconvert freely.", "structures": "The lowest few forms of each molecule and the lowest path's saddles were relaxed in ωB97X-D3(BJ), in def2-TZVP with def2-SVP on C and H. So were that path's intermediates, and the reactants' complex and the deepest one where the potential binds them by over 34 kJ/mol, in one whole spin. That functional also gave the harmonic vibrations (by finite differences), the dipoles, the Mayer bond orders and the Hirshfeld charges, whose free atoms are spherical, spin-restricted Hartree–Fock ones.", "energies": "Single points on those structures in def2-TZVPD, with no counterpoise correction. ωB97M-V is the main method, and each molecule has the spin that is lowest in it. Open shells are unrestricted, and so is a singlet saddle, pair's complex or molecule with a partly filled d shell, where ωB97X-D3(BJ) finds that lower. Those states were tested for stability only in that functional, from which the others start. The d⁰ molecules of Cr, Ru and Os were tested too, unless a doubt says otherwise, but are taken as open shells only where all four functionals prefer that by 8 kJ/mol or more, since exact exchange favours it. Other singlet molecules are restricted and untested. r²SCAN has no exact exchange, and usually puts barriers too low. Spin–orbit coupling is left out, but for the levels of free O, OH and halogen atoms, which are from separate first-order PBE0 runs in our DFT code.", "CCSD(T)": "On restricted Hartree–Fock orbitals with a frozen core, in def2-TZVPP, plus MP2's change on going to def2-QZVPP. It isn't extrapolated to a complete basis. Transition metals' outer s and p shells, and the d shells of Ga to Br and In to I, are correlated in these valence bases with no counterpoise correction, which overbinds their saddles and complexes (by up to 26 kJ/mol, or 39%, in a few tests in MP2).", "thermal_terms": "Ideal gases at 1 bar, of rigid rotors with unscaled harmonic vibrations, each in one conformer. The entropy of modes under about 100 cm⁻¹ is damped by Grimme's formula. All the methods share these terms.", "rates": "Transition-state theory from the free reactants over each saddle, with Eckart's tunnelling. That is in series with their meeting, as hard spheres 5 Å across, and with the products' parting, by detailed balance with such a meeting (or for a single product, with its falling apart at kT/h). They're forward rates, in the limit of high pressure, with any complex in a steady state. An error of 10 kJ/mol changes one eightfold at 300 °C. The shared entropies' error can be tenfold too, and isn't in the spread."}, "known_errors": ["Against measurements on small molecules, ωB97M-V missed three of our five marks. Its reaction enthalpies are off by 7 kJ/mol on average (8%) in 27 cases with no transition metal, which passed, and by 20 (24%) in 14 with one, which missed. Its 16 rates of abstraction are off threefold on average, which passed. Its 12 other rates are off twentyfold, and their changes between like cases by 106%, which missed. The worst are its only two of transition metals: Ti(NMe2)4 with NH3 is ten million times too slow, for no known reason, and Fe(CO)4 with H2, which changes spin, 20,000 times too fast. Its 20 activation energies are off by 7 kJ/mol (42%), which missed. In that order CCSD(T), which lacks that Ti case, is off by 6%, 16%, elevenfold, eightfold and 21%. Four more cases have no calculated rate. Nearly all the rates are of silanes and germanes, and none is of Mo, W, Ru, Rh or Ir, nor of an exchange between centres, a silylation, an addition to an oxo or a transfer of O.", "In 47 random cases with a rate, most of them small, a separate search from other random starts gave one over ten times higher in 1 (2%), by 300,000 times, and over ten times lower in 2.", "DFT refines only the potential's lowest saddle for a stage, unless that fails. "], "molecules": {"TiF4": {"spin": "singlet", "reacting_bonds": ["Ti–F 1.74 Å, order 0.98"], "dipole_D": 0.0, "symmetry_number": 12}, "SiH2Cl2": {"spin": "singlet", "reacting_bonds": ["H–Si 1.47 Å, order 0.94"], "dipole_D": 1.23, "symmetry_number": 2}, "Ti(SiHCl2)F3": {"spin": "singlet", "reacting_bonds": ["Ti–Si 2.54 Å, order 0.92"], "dipole_D": 0.98, "symmetry_number": 1}, "HF": {"spin": "singlet", "reacting_bonds": ["H–F 0.93 Å, order 0.97"], "dipole_D": 1.9, "symmetry_number": 1}}, "reaction_enthalpy_at_298_K_kJ_mol": {"ωB97M-V": 195.4, "PW6B95-D3(BJ)": 189.9, "PBE0-D3(BJ)": 185.4, "r²SCAN-D4": 207.1, "CCSD(T)": 192.8, "range": "21.7 kJ/mol, 11% of their mean size", "signs": "agree"}, "of_which_zero_point_kJ_mol": -2.9, "reaction_entropy_at_298_K_J_mol_K": 7.8, "ωB97M-V_reaction_free_energy_at_1_bar_kJ_mol": {"100 °C": 193.5, "200 °C": 194.0, "300 °C": 194.6, "400 °C": 195.2}, "paths": [{"whole_spin": "singlet", "tries": 192, "path": "The lowest found. A lower one may exist.", "stages": [{"saddle_between": "the reactants' complex and the products' complex, by descents in DFT", "imaginary_mode_cm-1": "808i", "enthalpy_over_the_free_reactants_at_298_K_kJ_mol": {"ωB97M-V": 219.2, "PW6B95-D3(BJ)": 210.4, "PBE0-D3(BJ)": 198.6, "r²SCAN-D4": 197.6, "CCSD(T)": 218.3, "range": "21.6 kJ/mol, 10% of their mean size", "signs": "agree"}, "of_which_zero_point_kJ_mol": -3.7, "entropy_at_298_K_J_mol_K": -143.2, "parting": ["Ti–F 2.04 Å, order 0.44", "H–Si 1.91 Å, order 0.23"], "forming": ["Ti–Si 2.73 Å, order 0.68", "H–F 1.11 Å, order 0.51"], "other_bonds_between_the_two": ["Ti–H 1.95 Å, order 0.17"], "charge_on_the_first_reactants_atoms_e": -0.1, "structure_Å": "Ti 0.00 0.00 0.00; F 1.62 0.33 0.55; F -1.30 0.42 1.08; F -0.12 -1.76 -0.05; F -0.18 1.77 -0.99; Cl 1.54 -1.51 -2.82; Si -0.34 -0.75 -2.60; H -0.33 0.93 -1.69; H -1.33 -1.84 -2.55; Cl -0.78 0.41 -4.24"}], "lowest_complexes_found": [{"what": "the products' complex", "enthalpy_over_the_free_reactants_at_298_K_kJ_mol": {"ωB97M-V": 157.5, "PW6B95-D3(BJ)": 153.5, "PBE0-D3(BJ)": 147.8, "r²SCAN-D4": 159.7, "range": "11.9 kJ/mol, 8% of their mean size", "signs": "agree"}, "entropy_at_298_K_J_mol_K": -130.5, "parting": ["Ti–F 2.25 Å, order 0.26", "H–Si 2.70 Å, order 0.00"], "forming": ["Ti–Si 2.57 Å, order 0.91", "H–F 0.96 Å, order 0.83"], "charge_on_the_first_reactants_atoms_e": -0.17}]}], "rates": {"°C": [100, 200, 300, 400], "log10_rate_constant_cm3_per_molecule_and_s": {"ωB97M-V": [-44.5, -38.0, -33.7, -30.7], "PW6B95-D3(BJ)": [-43.3, -37.0, -32.9, -30.0], "PBE0-D3(BJ)": [-41.6, -35.7, -31.9, -29.1], "r²SCAN-D4": [-41.7, -35.7, -31.9, -29.1], "CCSD(T)": [-44.4, -37.9, -33.7, -30.7], "range": [2.9, 2.3, 1.8, 1.6]}, "ωB97M-V_log10_chance_per_collision": [-35.0, -28.5, -24.3, -21.3], "ωB97M-V_limited_at_300_°C_by": "a saddle", "ωB97M-V_tunnelling_factor_at_the_highest_saddle": [1.5, 1.3, 1.2, 1.1]}, "run_times": ["search over shapes, conformers and spins, with the learned potential OrbMol-v2, 4 runs (2 to 8 atoms): 12 to 26 s each on 4 vCPUs (AMD EPYC, Intel Xeon).", "ωB97X-D3(BJ) relaxations and vibrations, and single points in four functionals, in PySCF, 2 runs (5 to 8 atoms): 105 to 358 s each on 8 vCPUs (AMD EPYC).", "ωB97X-D3(BJ) relaxations and vibrations, and single points in four functionals, in PySCF, 2 runs (2 to 5 atoms): 10 to 66 s each on 4 vCPUs (AMD EPYC).", "search for a reaction's path, with the learned potential OrbMol-v2, 2 runs (10 atoms): 174 to 309 s each on 16 vCPUs (AMD EPYC).", "ωB97X-D3(BJ) saddle search and vibrations, and single points in four functionals, in PySCF (10 atoms): 1,907 s on 8 vCPUs (AMD EPYC).", "ωB97X-D3(BJ) relaxation of a complex, its vibrations, and single points in four functionals, in PySCF (10 atoms): 796 s on 8 vCPUs (AMD EPYC).", "CCSD(T) in a triple-zeta basis, and MP2 in that and a quadruple-zeta one, in PySCF, 2 runs (8 to 10 atoms): 1,455 to 2,963 s each on 16 vCPUs (AMD EPYC, Intel Xeon).", "CCSD(T) in a triple-zeta basis, and MP2 in that and a quadruple-zeta one, in PySCF (5 atoms): 162 s on 8 vCPUs (AMD EPYC).", "CCSD(T) in a triple-zeta basis, and MP2 in that and a quadruple-zeta one, in PySCF, 2 runs (2 to 5 atoms): 4 to 63 s each on 4 vCPUs (AMD EPYC)."]}